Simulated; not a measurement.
{"material": "P6₃/mmc CaIn₂P₂(0001) on P2₁/m TiS₃(001)", "family": "junctions of semiconductors and insulators", "design": {"substrate": "TiS3", "film": "CaIn2P2", "fit": 1}, "method": "One abrupt interface between two stoichiometric slabs in vacuum, at 0 K, with the film strained to the substrate. Indices are on the axes of each space group's standard setting. Each crystal was relaxed beforehand in r²SCAN+rVV10 in VASP. The learned potential PET-MAD ranked its faces and endings, and with D3 chose the arrangement, and but for magnetic metals and some other magnets set the film's thinning and inner displacements and each slab's far face, which DFT holds as they are. r²SCAN+rVV10 in our DFT code (PAW, 480 eV, dipole correction) relaxed up to 6 Å on each side of the interface, and the same atoms of each slab alone, for up to three pairs of endings. The values are those of the pair with the highest work of separation less the cost of its two cuts, which is the potential's less what the bare slabs gain in DFT. Band edges are those of the unstrained bulk crystals in HSE06, plus any spin–orbit shift from r²SCAN in VASP, lined up by the atoms' potentials in each slab's middle, and followed to the interface along any field there.", "check_against_measurements": {"summary": "The valence offsets were compared with published measurements on 103 pairs, whatever face was measured, and the conduction offsets on 40, many of them derived from measured gaps. They were 0.91 and 0.93 eV off (root mean square). Half of the valence offsets were within 0.38 eV, but 19 missed by over 1 eV, and the worst by 3.9 eV. Sorted afterwards, those with a face that is said to be made neutral by a partly filled plane, or with a warning of a field, did no better than predicting no change, and those with a gap of over 6 eV were about 1.2 eV off. The work and the dipole are unchecked. About a fifth of the library was added after this comparison: most of its magnets, ordered alloys and semimetals, every crystal of over 24 atoms, and those with Pr, Nd or a noble gas.", "properties": {"valence offset": {"bar": "missed, with a mean error in a change of 0.92 eV, against a bar of 0.35 and 1.76 for predicting no change", "least_change_taken_as_resolved": "0.95 eV"}, "conduction offset": {"bar": "missed, with a mean error in a change of 0.70 eV, against a bar of 0.35 and 1.42 for predicting no change", "least_change_taken_as_resolved": "0.95 eV"}}}, "warnings": ["Nothing tests how far the two crystals would react in time, or whether this interface could be grown. Other faces, endings or oxygen contents can give very different values."], "caution": "Some of these results are doubtful; see the notes after them.", "substrate": {"formula": "TiS3", "space_group": "P2_1/m", "lattice_lengths_A": [4.988, 3.403, 8.81], "face": "(001)", "cells_in_the_ending": 1, "outer_planes_before_relaxing": "S₂, Ti at 1.5 Å, S at 2.4 Å", "on_the_relaxed_bare_face": "each element's outermost atom lies at a depth of 0.0 Å for S and 1.5 Å for Ti", "hse06_gap_eV": 1.09, "r2scan_rvv10_gap_without_spin_orbit_coupling_eV": 0.49, "spin_orbit_coupling_included": false, "bare_ionisation_energy_eV": 5.85, "bare_electron_affinity_eV": 4.76}, "film": {"formula": "CaIn2P2", "space_group": "P6_3/mmc", "lattice_lengths_A": [4.036, 4.036, 17.422], "face": "(0001)", "cells_in_the_ending": 1, "outer_planes_before_relaxing": "In, P at 1.2 Å, Ca at 3.0 Å", "on_the_relaxed_bare_face": "each element's outermost atom lies at a depth of 0.0 Å for In, 1.6 Å for P and 3.6 Å for Ca", "note": "The lattice lengths are the unstrained crystal's, and the bare levels the strained film's.", "hse06_gap_eV": 1.14, "r2scan_rvv10_gap_without_spin_orbit_coupling_eV": 0.86, "spin_orbit_coupling_included": true, "bare_ionisation_energy_eV": 4.42, "bare_electron_affinity_eV": 3.28}, "fit": "5 cells of CaIn₂P₂(0001) on 4 of TiS₃(001), with [1-100] along [010], in 67.9 Å² and 171 atoms; the film is strained by −1.1% and −2.6% in the plane and +1.2% along its normal", "values": {"valence_offset_eV": 0.07, "conduction_offset_eV": 0.13, "work_of_separation_J_per_m2": 1.04, "shortest_distance_across_A": 2.48, "interface_dipole_eV": -1.35, "alignment": "between types I and II, as the two valence edges are nearly level"}, "standard_errors": {"valence_offset_eV": 0.2, "conduction_offset_eV": 0.2, "interface_dipole_eV": 0.2}, "definitions": {"valence_offset_eV": "The film's valence edge less the substrate's.", "conduction_offset_eV": "The film's conduction edge less the substrate's.", "work_of_separation_J_per_m2": "The energy to part the interface into two relaxed slabs, with the film still strained.", "shortest_distance_across_A": "The shortest distance between an atom of the substrate and one of the film.", "interface_dipole_eV": "How far joining raises the film's levels against the substrate's, from where a common vacuum level puts them.", "standard_errors": "Rough allowances for tied endings, a field in a slab, charge in r²SCAN's bands or a semimetal's gap on the k-mesh. They aren't statistical, and leave out the method's own error."}, "search": ["the learned potential PET-MAD, with D3's dispersion, relaxed 32 placings, and has a work of separation of 1.16 J/m² for this one", "TiS₃ ends, before relaxing and in one cell of its face, in S₂, Ti at 1.5 Å, S at 2.4 Å", "CaIn₂P₂ ends, before relaxing and in one cell of its face, in In, P at 1.2 Å, Ca at 3.0 Å"], "other_endings": [], "bonding": "shortest distance across 2.48 Å (In–S, the film's atom first); contacts within 1.17 times their covalent radii and 0.7 Å of both atoms' shortest: In–S 8.8 per nm² at 2.48–2.63 Å", "structure": {"cell_A": [[-6.806, 0.0, 0.0], [-3.403, -9.976, 0.0], [0.0, 0.0, 64.0]], "symbols": "S S Ti S S Ti S S S S Ti S S Ti S S S S Ti S S Ti S S S S Ti S S Ti S S S S Ti S S Ti S S S S Ti S S Ti S S S S Ti S S Ti S S S S Ti S S Ti S S S S Ti S S Ti S S S S Ti S S Ti S S S S Ti S S Ti S S S S Ti S S Ti S S In P Ca P In In P Ca P In In P Ca P In In P Ca P In In P Ca P In In P Ca P In In P Ca P In In P Ca P In In P Ca P In In P Ca P In In P Ca P In In P Ca P In In P Ca P In In P Ca P In In P Ca P In", "substrate_atoms": 96, "positions_from_the_learned_potential_A": [[-5.95, -0.11, 7.44], [-5.96, -3.07, 7.45], [-4.25, -4.08, 8.94], [-4.25, -1.59, 9.84], [-5.95, -4.09, 10.71], [-5.96, -1.59, 11.6], [-4.25, -2.62, 13.09], [-4.25, -0.59, 13.12], [-5.96, -3.96, 16.15], [-5.96, -1.93, 16.18], [-4.25, -2.95, 17.67], [-4.25, -0.46, 18.57], [-5.96, -2.95, 19.44], [-5.96, -0.46, 20.34], [-4.25, -1.48, 21.83], [-4.25, -4.44, 21.85], [-5.96, -2.82, 24.89], [-5.96, -0.79, 24.92], [-4.25, -1.82, 26.4], [-4.25, -4.33, 27.35], [-5.95, -1.82, 28.15], [-5.97, -4.36, 29.13], [-4.26, -0.42, 30.52], [-4.26, -3.23, 30.53], [-2.55, -0.11, 7.44], [-2.56, -3.07, 7.45], [-7.66, -4.08, 8.94], [-0.85, -1.59, 9.84], [-2.55, -4.09, 10.71], [-2.55, -1.59, 11.6], [-7.66, -2.62, 13.09], [-0.85, -0.59, 13.12], [-2.55, -3.96, 16.15], [-2.55, -1.93, 16.18], [-7.66, -2.95, 17.67], [-0.85, -0.46, 18.57], [-2.55, -2.95, 19.44], [-2.55, -0.46, 20.34], [-0.85, -1.48, 21.83], [-7.66, -4.44, 21.85], [-2.55, -2.82, 24.89], [-2.55, -0.79, 24.92], [-0.85, -1.82, 26.4], [-7.66, -4.31, 27.35], [-2.55, -1.82, 28.17], [-2.55, -4.36, 29.14], [-0.85, -0.54, 30.49], [-7.65, -3.1, 30.49], [-5.95, -5.1, 7.44], [-5.96, -8.06, 7.45], [-4.25, -9.07, 8.94], [-4.25, -6.58, 9.84], [-5.95, -9.08, 10.71], [-5.96, -6.58, 11.6], [-4.25, -7.61, 13.09], [-4.25, -5.58, 13.12], [-5.96, -8.95, 16.15], [-5.96, -6.92, 16.18], [-4.25, -7.94, 17.67], [-4.25, -5.44, 18.57], [-5.96, -7.94, 19.44], [-5.96, -5.44, 20.34], [-4.25, -6.47, 21.83], [-4.25, -9.43, 21.85], [-5.96, -7.81, 24.89], [-5.96, -5.78, 24.92], [-4.25, -6.8, 26.4], [-4.26, -9.3, 27.35], [-5.95, -6.81, 28.15], [-5.95, -9.25, 29.14], [-4.24, -5.73, 30.49], [-4.26, -8.05, 30.52], [-2.55, -5.1, 7.44], [-9.36, -8.06, 7.45], [-7.66, -9.07, 8.94], [-7.66, -6.58, 9.84], [-9.36, -9.08, 10.71], [-2.55, -6.58, 11.6], [-7.66, -7.61, 13.09], [-7.66, -5.58, 13.12], [-9.36, -8.95, 16.15], [-2.55, -6.92, 16.18], [-7.66, -7.94, 17.67], [-7.66, -5.44, 18.57], [-9.36, -7.94, 19.44], [-2.55, -5.44, 20.34], [-7.66, -6.47, 21.83], [-7.66, -9.43, 21.85], [-9.36, -7.81, 24.89], [-2.55, -5.78, 24.92], [-7.66, -6.8, 26.4], [-7.66, -9.28, 27.35], [-2.55, -6.81, 28.15], [-9.37, -9.26, 29.13], [-7.67, -5.56, 30.52], [-7.65, -7.89, 30.49], [-6.31, -5.8, 56.56], [-7.43, -3.8, 55.28], [-5.15, -3.8, 53.53], [-6.28, -5.8, 51.68], [-7.4, -3.8, 50.48], [-7.4, -3.8, 47.69], [-6.28, -5.79, 46.49], [-5.15, -3.8, 44.68], [-7.42, -3.8, 42.86], [-6.3, -5.8, 41.66], [-6.3, -5.8, 38.88], [-7.42, -3.8, 37.67], [-5.14, -3.79, 35.91], [-6.29, -5.8, 34.03], [-7.42, -3.81, 32.88], [-2.91, -7.79, 56.56], [-4.02, -5.8, 55.28], [-8.55, -5.79, 53.53], [-2.87, -7.79, 51.68], [-4.0, -5.79, 50.48], [-4.0, -5.79, 47.69], [-2.88, -7.79, 46.49], [-8.55, -5.79, 44.68], [-4.02, -5.79, 42.86], [-2.89, -7.79, 41.66], [-2.89, -7.79, 38.88], [-4.02, -5.8, 37.67], [-8.55, -5.79, 35.92], [-2.89, -7.79, 34.03], [-3.99, -5.74, 32.96], [-6.31, -1.81, 56.56], [-4.02, -9.79, 55.28], [-8.55, -9.79, 53.53], [-6.28, -1.8, 51.68], [-4.0, -9.78, 50.48], [-4.0, -9.78, 47.69], [-6.28, -1.8, 46.49], [-8.55, -9.78, 44.68], [-4.02, -9.78, 42.86], [-6.3, -1.8, 41.66], [-6.3, -1.81, 38.88], [-4.02, -9.79, 37.67], [-8.55, -9.8, 35.91], [-6.25, -1.81, 34.02], [-4.02, -9.78, 32.88], [-6.31, -9.79, 56.56], [-7.43, -7.79, 55.28], [-5.15, -7.79, 53.53], [-6.28, -9.79, 51.68], [-7.4, -7.79, 50.48], [-7.4, -7.79, 47.69], [-6.28, -9.78, 46.49], [-5.15, -7.79, 44.68], [-7.42, -7.79, 42.86], [-6.3, -9.79, 41.66], [-6.3, -9.79, 38.88], [-7.42, -7.79, 37.67], [-5.15, -7.8, 35.92], [-6.28, -9.84, 34.04], [-7.4, -7.85, 32.95], [-2.91, -3.8, 56.56], [-4.02, -1.81, 55.28], [-1.75, -1.8, 53.53], [-2.87, -3.8, 51.68], [-4.0, -1.8, 50.48], [-4.0, -1.8, 47.69], [-2.88, -3.8, 46.49], [-1.75, -1.8, 44.68], [-4.02, -1.8, 42.86], [-2.89, -3.8, 41.66], [-2.89, -3.8, 38.88], [-4.02, -1.81, 37.67], [-1.73, -1.81, 35.91], [-2.88, -3.75, 34.04], [-4.04, -1.81, 32.73]], "relaxed_positions_A": [[-5.95, -0.11, 7.44], [-5.96, -3.07, 7.45], [-4.25, -4.08, 8.94], [-4.25, -1.59, 9.84], [-5.95, -4.09, 10.71], [-5.96, -1.59, 11.6], [-4.25, -2.62, 13.09], [-4.25, -0.59, 13.12], [-5.96, -3.96, 16.15], [-5.96, -1.93, 16.18], [-4.25, -2.95, 17.67], [-4.25, -0.46, 18.57], [-5.96, -2.95, 19.44], [-5.96, -0.46, 20.34], [-4.25, -1.48, 21.83], [-4.25, -4.44, 21.85], [-5.96, -2.82, 24.89], [-5.96, -0.79, 24.92], [-4.25, -1.82, 26.4], [-4.26, -4.32, 27.35], [-5.95, -1.82, 28.16], [-5.98, -4.37, 29.13], [-4.26, -0.41, 30.54], [-4.25, -3.22, 30.54], [-2.55, -0.11, 7.44], [-2.56, -3.07, 7.45], [-7.66, -4.08, 8.94], [-0.85, -1.59, 9.84], [-2.55, -4.09, 10.71], [-2.55, -1.59, 11.6], [-7.66, -2.62, 13.09], [-0.85, -0.59, 13.12], [-2.55, -3.96, 16.15], [-2.55, -1.93, 16.18], [-7.66, -2.95, 17.67], [-0.85, -0.46, 18.57], [-2.55, -2.95, 19.44], [-2.55, -0.46, 20.34], [-0.85, -1.48, 21.83], [-7.66, -4.44, 21.85], [-2.55, -2.82, 24.89], [-2.55, -0.79, 24.92], [-0.85, -1.82, 26.4], [-7.66, -4.31, 27.34], [-2.55, -1.82, 28.17], [-2.55, -4.37, 29.13], [-0.85, -0.52, 30.5], [-7.66, -3.11, 30.5], [-5.95, -5.1, 7.44], [-5.96, -8.06, 7.45], [-4.25, -9.07, 8.94], [-4.25, -6.58, 9.84], [-5.95, -9.08, 10.71], [-5.96, -6.58, 11.6], [-4.25, -7.61, 13.09], [-4.25, -5.58, 13.12], [-5.96, -8.95, 16.15], [-5.96, -6.92, 16.18], [-4.25, -7.94, 17.67], [-4.25, -5.44, 18.57], [-5.96, -7.94, 19.44], [-5.96, -5.44, 20.34], [-4.25, -6.47, 21.83], [-4.25, -9.43, 21.85], [-5.96, -7.81, 24.89], [-5.96, -5.78, 24.92], [-4.25, -6.8, 26.4], [-4.26, -9.29, 27.34], [-5.96, -6.8, 28.15], [-5.96, -9.24, 29.13], [-4.26, -5.69, 30.49], [-4.28, -8.0, 30.53], [-2.55, -5.1, 7.44], [-9.36, -8.06, 7.45], [-7.66, -9.07, 8.94], [-7.66, -6.58, 9.84], [-9.36, -9.08, 10.71], [-2.55, -6.58, 11.6], [-7.66, -7.61, 13.09], [-7.66, -5.58, 13.12], [-9.36, -8.95, 16.15], [-2.55, -6.92, 16.18], [-7.66, -7.94, 17.67], [-7.66, -5.44, 18.57], [-9.36, -7.94, 19.44], [-2.55, -5.44, 20.34], [-7.66, -6.47, 21.83], [-7.66, -9.43, 21.85], [-9.36, -7.81, 24.89], [-2.55, -5.78, 24.92], [-7.66, -6.8, 26.4], [-7.66, -9.28, 27.35], [-2.55, -6.81, 28.15], [-9.38, -9.23, 29.13], [-7.69, -5.6, 30.53], [-7.66, -7.91, 30.49], [-6.29, -5.8, 56.57], [-7.4, -3.8, 55.29], [-5.13, -3.8, 53.54], [-6.26, -5.8, 51.69], [-7.38, -3.8, 50.48], [-7.38, -3.8, 47.7], [-6.26, -5.8, 46.5], [-5.13, -3.8, 44.69], [-7.4, -3.8, 42.87], [-6.27, -5.8, 41.67], [-6.27, -5.8, 38.89], [-7.4, -3.8, 37.68], [-5.12, -3.79, 35.91], [-6.26, -5.8, 34.06], [-7.4, -3.82, 32.87], [-2.88, -7.8, 56.57], [-4.0, -5.8, 55.29], [-8.53, -5.8, 53.54], [-2.85, -7.79, 51.69], [-3.98, -5.8, 50.48], [-3.98, -5.8, 47.7], [-2.85, -7.79, 46.5], [-8.53, -5.8, 44.69], [-4.0, -5.8, 42.87], [-2.87, -7.79, 41.67], [-2.87, -7.79, 38.89], [-3.99, -5.8, 37.68], [-8.53, -5.79, 35.92], [-2.86, -7.8, 34.06], [-3.96, -5.76, 32.95], [-6.29, -1.81, 56.57], [-4.0, -9.79, 55.29], [-8.53, -9.79, 53.54], [-6.26, -1.81, 51.69], [-3.98, -9.79, 50.48], [-3.98, -9.79, 47.7], [-6.26, -1.81, 46.5], [-8.53, -9.79, 44.69], [-4.0, -9.79, 42.87], [-6.27, -1.81, 41.67], [-6.27, -1.81, 38.89], [-3.99, -9.79, 37.68], [-8.52, -9.8, 35.91], [-6.25, -1.81, 34.04], [-4.0, -9.77, 32.87], [-6.29, -9.79, 56.57], [-7.4, -7.79, 55.29], [-5.13, -7.79, 53.54], [-6.26, -9.79, 51.69], [-7.38, -7.79, 50.48], [-7.38, -7.79, 47.7], [-6.26, -9.79, 46.5], [-5.13, -7.79, 44.69], [-7.4, -7.79, 42.87], [-6.27, -9.79, 41.67], [-6.27, -9.79, 38.89], [-7.4, -7.79, 37.68], [-5.12, -7.8, 35.92], [-6.26, -9.83, 34.06], [-7.36, -7.83, 32.96], [-2.88, -3.81, 56.57], [-4.0, -1.81, 55.29], [-1.73, -1.81, 53.54], [-2.85, -3.8, 51.69], [-3.98, -1.81, 50.48], [-3.98, -1.81, 47.7], [-2.85, -3.8, 46.5], [-1.72, -1.8, 44.69], [-4.0, -1.81, 42.87], [-2.87, -3.8, 41.67], [-2.87, -3.8, 38.89], [-3.99, -1.81, 37.68], [-1.71, -1.81, 35.9], [-2.86, -3.76, 34.06], [-4.03, -1.81, 32.75]], "largest_force_eV_per_A": 0.022}, "notes_on_the_results": {"warnings": ["The slab of CaIn₂P₂ carries a field, by which its levels are put 0.71 eV lower at the interface than in its middle. The values are less sure for that.", "Alone, the slab of CaIn₂P₂ has states deep in its gap, as a face that isn't fully reconstructed does. Its bare levels, the dipole and the work may therefore be far from a real surface's, and so may the line-up where the crystals hardly bond.", "In r²SCAN's narrower gaps the two crystals' bands overlap, so charge that passes between them may make the offsets too small."]}, "run_times": ["structure search with the learned potential PET-MAD and D3 (171 atoms): 149 s on 16 vCPUs (Intel Xeon).", "r²SCAN+rVV10 potentials and edges of a bulk crystal in our DFT code, 2 runs (8 to 10 atoms): 4 to 14 s each on 16 vCPUs (AMD EPYC, Intel Xeon).", "HSE06 band edges of a bulk crystal in our DFT code, 2 runs (8 to 10 atoms): 6 to 13 s each on 16 vCPUs (AMD EPYC, Intel Xeon).", "r²SCAN+rVV10 relaxation of a slab in our DFT code, 3 runs (75 to 171 atoms): 86 to 655 s each on 16 vCPUs (AMD EPYC).", "r²SCAN+rVV10 single point of a slab in our DFT code, 3 runs (75 to 171 atoms): 43 to 218 s each on 16 vCPUs (AMD EPYC)."]}